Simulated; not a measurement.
{"subject": "Diffusion of S along the coincidence interface of Cu(111) with N-terminated wurtzite AlN(000-1)", "series": ["Solutes and the host's own atoms diffusing along the coincidence interface of Cu(111) with N-terminated wurtzite AlN(000-1), in which the moving element changes", "Diffusion of S along interfaces of Cu (fcc), in which the liner or cap changes"], "method": "Plane-wave PAW r²SCAN, at a cutoff of 510 eV, with no spin–orbit coupling, zero-point energy, tunnelling or entropy. The periodic cell has 160 sites and one defect, 9.1 Å from its images. Its size is fixed, as are the atoms at its second interface, 14.5 Å away through the Cu and 10.2 Å on the other side. The perfect crystal's cell has 108 sites, and meshes that are about as dense. A learned potential proposed the defect's forms and the hops between them, some of several atoms at once, from 4.5 Å into the Cu, where heights are negative, to 1.0 Å beyond the interface. The guest wasn't tried on the sites of the AlN or inside that, where it may lie lower. An optimiser of ours then relaxed on r²SCAN's forces the forms that might be lowest, and the forms and saddles of the lowest routes, aiming at 0.03 eV/Å, on 6 k-points and with a Gaussian smearing of 0.25 eV. Those runs had no spin. It passed by those of the host's hops that the potential, corrected by the case's DFT results, put about 0.3 eV or more under their route's top. For some lesser hop it found only a path that stays under the route's top, and no saddle. Hops in which atoms pass from site to site in a ring round the cell were left out. Each relaxed hop was traced from end to end, in steps that move no atom by more than about 1 Å, so a short one may have no points but its ends and its top. No frequencies were calculated. Each energy is a single point on 34 k-points, with a search for lower electronic states, extrapolated from a smearing of 0.15 eV. There the program solves a few k-points and interpolates to the rest, and the search's trials take a coarser mesh. The other methods are such single points on r²SCAN's deciding structures, on 34 k-points, scaled to their own volume of Cu: PBEsol (480 eV, lengths × 0.9964) and RPBE (480 eV, lengths × 1.0269). Lengths, charges and moments are r²SCAN's. A route is a chain of hops that carries S on without end, at least partly along the named direction, and its migration barrier is its highest point over that defect's lowest form. A guest and its vacancy or extra atom travel together, within about half the cell's width, so routes on which they part are left out. Each activation energy counts from the lowest state in its own cell, so where the interface binds the mover it can have a higher one than the crystal and still carry more. An activation energy adds the cost of forming that defect from the lowest state of S in the same cell, with the host's atoms taken from or given to the perfect crystal.", "known_errors": "In random cases without a gap, a second search, twice as hard and on another potential, changed the easiest direction's value by 0.03 eV on average (2% of the mean value), and by over 0.1 eV in 4 of 32, and the other direction's by 0.02 eV on average (1% of the mean value), and by over 0.1 eV in 3 of 32. In tests, mostly of metals' grain boundaries, a new search in a cell of about twice the area changed the easiest direction's value by 0.15 eV on average (8% of the mean value), and by over 0.1 eV in 7 of 12, and the other direction's by 0.13 eV on average (6% of the mean value), and by over 0.1 eV in 3 of 11. One ordered boundary or interface at 0 K isn't a real one, which is more disordered and has many routes.", "lab_check": "This sort missed its lab check, of activation energies along wires' interfaces. Differences between liners or caps were off by 0.39 eV, or 128% of their measured size. Real liners and caps are often amorphous, and ours are crystals.", "clean_interface": {"method": "r²SCAN", "surface_cells_of_wire_and_partner": [13, 9], "angle_between_their_shortest_lattice_vectors_deg": 13.9, "wire_strain_percent": 0, "partner_principal_strains_percent": [-2.2, -2.2], "wire_thickness_A": 14.5, "partner_thickness_A": 10.3, "wire_atoms_in_a_full_layer": 13, "wire_atoms_added_at_the_interface": -3, "wires_outer_layers": [{"atoms": 10, "spacing_from_the_partners_first_layer_A": 1.85}], "pairs_across_the_interface": {"Cu-Al": {"shortest_A": 2.76, "within_3.04_A": {"pairs_per_nm2": 25.0, "mean_A": 2.9}}, "Cu-N": {"shortest_A": 1.92, "within_2.44_A": {"pairs_per_nm2": 16.7, "mean_A": 2.06}}}, "work_of_parting_one_layer_within_the_wire_J_m2": 3.4, "found_by": "learned potentials' searches over translations and the number of the wire's atoms, with the lowest forms relaxed in r²SCAN. The orientation and termination were chosen, and the interface was kept sharp."}, "in_the_perfect_crystal": [{"defect": "S on a site", "searched": {"PET-MAD": {"starts": 5, "forms": 1}, "r²SCAN": {"forms": 1}}, "forms": [{"form": "A", "S": {"neighbours_A": {"Cu": [2.55, 2.55, 2.55, 2.56, 2.56, 2.56, 2.56, 2.56, 2.57, 2.57, 2.57, 2.57]}, "next_atom_beyond_those_A": 3.59, "Voronoi_volume_A3": 11.9, "from_the_nearest_Cu_site_A": 0.01, "Bader_charge_e": -0.75}, "over_the_lowest_form_eV": {"r²SCAN": 0.0}}], "lowest_form_over_the_lowest_state_of_S_here_eV": {"r²SCAN": 0.0, "PBEsol": 0.0, "RPBE": 0.0}}, {"defect": "S in place of Cu, with one Cu vacancy", "searched": {"PET-MAD": {"starts": 20, "forms": 5, "paths": 9}, "r²SCAN": {"forms": 1, "paths": 2}}, "forms": [{"form": "A", "S": {"neighbours_A": {"Cu": [2.4, 2.4, 2.41, 2.41, 2.55, 2.58, 2.7, 2.71, 2.72, 2.72, 2.81]}, "next_atom_beyond_those_A": 3.39, "Voronoi_volume_A3": 13.1, "from_the_nearest_Cu_site_A": 0.29, "Bader_charge_e": -0.74}, "emptiest_Cu_site_before_it_was_emptied": {"neighbours_A": {"Cu": [2.53, 2.53, 2.53, 2.53, 2.53, 2.53, 2.53, 2.53, 2.53, 2.53, 2.53, 2.53]}, "next_atom_beyond_those_A": 3.58, "Voronoi_volume_A3": 11.4}, "nearest_atom_to_that_site_now_A": 2.24, "S_to_that_A": 2.24, "over_the_lowest_form_eV": {"r²SCAN": 0.0}}], "lowest_form_over_the_lowest_state_of_S_here_eV": {"r²SCAN": 0.73, "PBEsol": 0.87, "RPBE": 0.64}, "main_hops": [{"hop": 1, "between_forms": ["A", "A"], "atoms_that_move_A": [["S", 1.96]], "S_at_the_top": {"neighbours_A": {"Cu": [2.25, 2.26, 2.29, 2.29]}, "next_atom_beyond_those_A": 2.73, "Voronoi_volume_A3": 14.4, "Bader_charge_e": -0.71}, "top_over_its_two_ends_eV": {"r²SCAN": [0.2, 0.2]}, "top_over_the_lowest_form_eV": {"r²SCAN": 0.2}}, {"hop": 2, "between_forms": ["A", "A"], "atoms_that_move_A": [["Cu", 2.5]], "Cu_at_the_top": {"neighbours_A": {"S": [2.25], "Cu": [2.34, 2.36, 2.36, 2.74, 2.75, 2.75, 2.76]}, "next_atom_beyond_those_A": 3.29, "Voronoi_volume_A3": 14.5, "Bader_charge_e": 0.2}, "top_over_its_two_ends_eV": {"r²SCAN": [0.74, 0.74]}, "top_over_the_lowest_form_eV": {"r²SCAN": 0.74}}], "lowest_route_in_any_direction": {"hops_in_a_repeat": 4, "repeat_A": 2.53, "highest_hop": 2, "migration_barrier_eV": {"r²SCAN": 0.74, "PBEsol": 0.74, "RPBE": 0.64}}}, {"defect": "S as an interstitial, or on a site beside an interstitial Cu atom", "not_calculated": "The learned potential put this defect's forms, and any routes that it found, over 1 eV above another's."}], "at_the_interface": [{"defect": "S on a site", "searched": {"PET-MAD": {"starts": 25, "forms": 12}, "r²SCAN": {"forms": 5}}, "forms": [{"form": "A", "S": {"height_A": -1.53, "neighbours_A": {"Cu": [2.23, 2.24, 2.24, 2.32, 2.32, 2.32]}, "next_atom_beyond_those_A": 3.07, "Voronoi_volume_A3": 13.0, "from_the_nearest_Cu_site_A": 0.73, "Bader_charge_e": -0.64}, "over_the_lowest_form_eV": {"r²SCAN": 0.0}}], "lowest_form_over_the_lowest_state_of_S_here_eV": {"r²SCAN": 0.0, "PBEsol": 0.0, "RPBE": 0.0}}, {"defect": "S in place of Cu, with one Cu vacancy", "searched": {"PET-MAD": {"starts": 192, "forms": 153, "paths": 1037}, "r²SCAN": {"forms": 35, "paths": 19, "further_tops_looked_at": 38}}, "forms": [{"form": "A", "S": {"height_A": -2.97, "neighbours_A": {"Cu": [2.16, 2.31, 2.39, 2.46, 2.49, 2.49, 2.61, 2.68, 2.76, 2.8]}, "next_atom_beyond_those_A": 3.38, "Voronoi_volume_A3": 12.1, "from_the_nearest_Cu_site_A": 0.32, "Bader_charge_e": -0.78}, "emptiest_Cu_site_before_it_was_emptied": {"height_A": -0.8, "neighbours_A": {"N": [2.41, 2.41, 2.41], "Cu": [2.44, 2.44, 2.44, 2.55, 2.55, 2.55], "Al": [2.88, 2.88, 2.88]}, "next_atom_beyond_those_A": 3.63, "Voronoi_volume_A3": 13.0}, "nearest_atom_to_that_site_now_A": 2.01, "S_to_that_A": 2.47, "host_atoms_well_off_their_sites": 1, "over_the_lowest_form_eV": {"r²SCAN": 0.0}}, {"form": "B", "S": {"height_A": -2.92, "neighbours_A": {"Cu": [2.2, 2.37, 2.4, 2.48, 2.52, 2.56, 2.63, 2.65, 2.66, 2.77]}, "next_atom_beyond_those_A": 3.5, "Voronoi_volume_A3": 12.6, "from_the_nearest_Cu_site_A": 0.08, "Bader_charge_e": -0.78}, "emptiest_Cu_site_before_it_was_emptied": {"height_A": -0.8, "neighbours_A": {"N": [2.41, 2.41, 2.41], "Cu": [2.44, 2.44, 2.44, 2.55, 2.55, 2.55], "Al": [2.88, 2.88, 2.88]}, "next_atom_beyond_those_A": 3.63, "Voronoi_volume_A3": 13.0}, "nearest_atom_to_that_site_now_A": 2.14, "S_to_that_A": 3.56, "host_atoms_well_off_their_sites": 1, "over_the_lowest_form_eV": {"r²SCAN": 0.07}}, {"form": "C", "S": {"height_A": -2.69, "neighbours_A": {"Cu": [2.23, 2.26, 2.29, 2.35, 2.43]}, "next_atom_beyond_those_A": 2.8, "Voronoi_volume_A3": 14.3, "from_the_nearest_Cu_site_A": 0.83, "Bader_charge_e": -0.74}, "emptiest_Cu_site_before_it_was_emptied": {"height_A": -2.93, "neighbours_A": {"Cu": [2.46, 2.49, 2.51, 2.51, 2.52, 2.52, 2.53, 2.54, 2.54, 2.55, 2.56, 2.61]}, "next_atom_beyond_those_A": 3.55, "Voronoi_volume_A3": 11.4}, "nearest_atom_to_that_site_now_A": 1.74, "S_to_that_A": 1.74, "host_atoms_well_off_their_sites": 5, "over_the_lowest_form_eV": {"r²SCAN": 0.83}}, {"form": "D", "S": {"height_A": -2.6, "neighbours_A": {"Cu": [2.23, 2.26, 2.29, 2.31, 2.46]}, "next_atom_beyond_those_A": 2.93, "Voronoi_volume_A3": 14.6, "from_the_nearest_Cu_site_A": 0.82, "Bader_charge_e": -0.73}, "emptiest_Cu_site_before_it_was_emptied": {"height_A": -2.93, "neighbours_A": {"Cu": [2.46, 2.49, 2.51, 2.51, 2.52, 2.52, 2.53, 2.54, 2.54, 2.55, 2.56, 2.61]}, "next_atom_beyond_those_A": 3.55, "Voronoi_volume_A3": 11.4}, "nearest_atom_to_that_site_now_A": 1.81, "S_to_that_A": 1.81, "host_atoms_well_off_their_sites": 5, "over_the_lowest_form_eV": {"r²SCAN": 0.94}}, {"form": "E", "S": {"height_A": -2.71, "neighbours_A": {"Cu": [2.15, 2.36, 2.45, 2.52, 2.54, 2.54, 2.67, 2.76, 2.81, 2.89]}, "next_atom_beyond_those_A": 3.22, "Voronoi_volume_A3": 13.1, "from_the_nearest_Cu_site_A": 0.27, "Bader_charge_e": -0.77}, "emptiest_Cu_site_before_it_was_emptied": {"height_A": -2.93, "neighbours_A": {"Cu": [2.46, 2.49, 2.51, 2.51, 2.52, 2.52, 2.53, 2.54, 2.54, 2.55, 2.56, 2.61]}, "next_atom_beyond_those_A": 3.55, "Voronoi_volume_A3": 11.4}, "nearest_atom_to_that_site_now_A": 2.31, "S_to_that_A": 2.55, "host_atoms_well_off_their_sites": 6, "over_the_lowest_form_eV": {"r²SCAN": 1.03}}], "lowest_form_over_the_lowest_state_of_S_here_eV": {"r²SCAN": 0.36, "PBEsol": 0.39, "RPBE": 0.38}, "main_hops": [{"hop": 1, "between_forms": ["E", "C"], "atoms_that_move_A": [["S", 1.75], ["Cu", 1.23]], "S_at_the_top": {"height_A": -2.79, "neighbours_A": {"Cu": [2.17, 2.38, 2.5, 2.52, 2.54, 2.57, 2.7, 2.73, 2.8]}, "next_atom_beyond_those_A": 3.02, "Voronoi_volume_A3": 13.6, "Bader_charge_e": -0.77}, "top_over_its_two_ends_eV": {"r²SCAN": [0.13, 0.33]}, "top_over_the_lowest_form_eV": {"r²SCAN": 1.16}}, {"hop": 2, "between_forms": ["D", "C"], "atoms_that_move_A": [["Cu", 2.35], ["Cu", 1.85]], "Cu_at_the_top": {"height_A": -0.8, "neighbours_A": {"N": [2.15, 2.42, 2.75], "Cu": [2.31, 2.33, 2.42, 2.54, 2.58], "Al": [2.67]}, "next_atom_beyond_those_A": 2.89, "Voronoi_volume_A3": 12.6, "Bader_charge_e": 0.3}, "top_over_its_two_ends_eV": {"r²SCAN": [0.25, 0.36]}, "top_over_the_lowest_form_eV": {"r²SCAN": 1.19}}, {"hop": 3, "between_forms": ["E", "one that isn't listed"], "atoms_that_move_A": [["Cu", 2.37], ["Cu", 1.75], ["Cu", 0.85]], "Cu_at_the_top": {"height_A": -1.43, "neighbours_A": {"Cu": [2.41, 2.46, 2.48, 2.48, 2.6, 2.75], "N": [2.53], "Al": [2.97]}, "next_atom_beyond_those_A": 3.1, "Voronoi_volume_A3": 15.5, "Bader_charge_e": 0.21}, "top_over_the_lowest_form_eV": {"r²SCAN": 1.19}}, {"hop": 4, "between_forms": ["one that isn't listed", "one that isn't listed"], "atoms_that_move_A": [["Cu", 3.24], ["Cu", 1.98], ["Cu", 0.85]], "Cu_at_the_top": {"height_A": -0.93, "neighbours_A": {"N": [2.2, 2.52], "Cu": [2.29, 2.31, 2.45, 2.51, 2.53], "Al": [2.51]}, "next_atom_beyond_those_A": 2.95, "Voronoi_volume_A3": 13.2, "Bader_charge_e": 0.24}, "top_over_the_lowest_form_eV": {"r²SCAN": 1.19}}], "lowest_route_along_[-101]": {"highest_hop": 4, "migration_barrier_eV": {"r²SCAN": 1.19, "PBEsol": 1.23, "RPBE": 1.28}}, "lowest_route_along_[1-21]": {"highest_hop": 4, "migration_barrier_eV": {"r²SCAN": 1.19, "PBEsol": 1.23, "RPBE": 1.28}}}, {"defect": "S as an interstitial, or on a site beside an interstitial Cu atom", "searched": {"PET-MAD": {"starts": 208, "forms": 75, "paths": 918}, "r²SCAN": {"forms": 20, "paths": 11, "further_tops_looked_at": 48}}, "forms": [{"form": "A", "S": {"height_A": -1.48, "neighbours_A": {"Cu": [2.19, 2.21, 2.25, 2.3, 2.31, 2.37]}, "next_atom_beyond_those_A": 2.9, "Voronoi_volume_A3": 12.2, "from_the_nearest_Cu_site_A": 1.6, "Bader_charge_e": -0.69}, "host_atoms_well_off_their_sites": 1, "over_the_lowest_form_eV": {"r²SCAN": 0.0}}, {"form": "B", "S": {"height_A": -1.57, "neighbours_A": {"Cu": [2.22, 2.22, 2.24, 2.28, 2.28, 2.33]}, "next_atom_beyond_those_A": 3.07, "Voronoi_volume_A3": 12.9, "from_the_nearest_Cu_site_A": 0.77, "Bader_charge_e": -0.67}, "Cu_atom_farthest_off_a_site": {"height_A": -0.73, "neighbours_A": {"N": [2.21, 2.27], "Cu": [2.27, 2.3, 2.45, 2.49, 2.69, 2.78, 2.79], "Al": [2.61]}, "next_atom_beyond_those_A": 2.82, "Voronoi_volume_A3": 12.0, "from_the_nearest_Cu_site_A": 1.46}, "S_to_that_A": 3.61, "host_atoms_well_off_their_sites": 2, "over_the_lowest_form_eV": {"r²SCAN": 0.01}}, {"form": "C", "S": {"height_A": -1.53, "neighbours_A": {"Cu": [2.2, 2.21, 2.27, 2.29, 2.32, 2.38]}, "next_atom_beyond_those_A": 2.94, "Voronoi_volume_A3": 13.0, "from_the_nearest_Cu_site_A": 1.65, "Bader_charge_e": -0.66}, "host_atoms_well_off_their_sites": 3, "over_the_lowest_form_eV": {"r²SCAN": 0.05}}, {"form": "D", "S": {"height_A": -1.49, "neighbours_A": {"Cu": [2.18, 2.21, 2.25, 2.31, 2.32]}, "next_atom_beyond_those_A": 2.57, "Voronoi_volume_A3": 12.6, "from_the_nearest_Cu_site_A": 1.38, "Bader_charge_e": -0.67}, "host_atoms_well_off_their_sites": 2, "over_the_lowest_form_eV": {"r²SCAN": 0.16}}], "lowest_form_over_the_lowest_state_of_S_here_eV": {"r²SCAN": 0.21, "PBEsol": 0.04, "RPBE": 0.39}, "main_hops": [{"hop": 1, "between_forms": ["one that isn't listed", "one that isn't listed"], "atoms_that_move_A": [["Cu", 1.74], ["Cu", 0.95]], "Cu_at_the_top": {"height_A": -0.83, "neighbours_A": {"N": [2.12, 2.48], "Cu": [2.29, 2.3, 2.38, 2.69], "S": [2.53], "Al": [2.54]}, "next_atom_beyond_those_A": 2.89, "Voronoi_volume_A3": 12.3, "Bader_charge_e": 0.35}, "top_over_the_lowest_form_eV": {"r²SCAN": 0.45}}, {"hop": 2, "between_forms": ["one that isn't listed", "one that isn't listed"], "atoms_that_move_A": [["Cu", 1.87]], "Cu_at_the_top": {"height_A": -0.83, "neighbours_A": {"N": [2.12, 2.48], "Cu": [2.29, 2.3, 2.38, 2.69], "S": [2.53], "Al": [2.55]}, "next_atom_beyond_those_A": 2.89, "Voronoi_volume_A3": 12.3, "Bader_charge_e": 0.35}, "top_over_the_lowest_form_eV": {"r²SCAN": 0.45}}, {"hop": 3, "between_forms": ["one that isn't listed", "one that isn't listed"], "atoms_that_move_A": [["S", 2.15]], "S_at_the_top": {"height_A": -1.54, "neighbours_A": {"Cu": [2.13, 2.17, 2.24, 2.25, 2.3]}, "next_atom_beyond_those_A": 2.92, "Voronoi_volume_A3": 12.9, "Bader_charge_e": -0.67}, "top_over_the_lowest_form_eV": {"r²SCAN": 0.51}}, {"hop": 4, "between_forms": ["D", "D"], "atoms_that_move_A": [["S", 2.21]], "S_at_the_top": {"height_A": -1.44, "neighbours_A": {"Cu": [2.11, 2.19, 2.32, 2.32, 2.37, 2.42], "N": [2.71]}, "next_atom_beyond_those_A": 3.06, "Voronoi_volume_A3": 12.4, "Bader_charge_e": -0.66}, "top_over_its_two_ends_eV": {"r²SCAN": [0.4, 0.4]}, "top_over_the_lowest_form_eV": {"r²SCAN": 0.57}}], "lowest_route_along_[-101]": {"hops_in_a_repeat": 14, "repeat_A": {"[-101]": 8.85, "[1-21]": 2.19}, "highest_hop": 4, "migration_barrier_eV": {"r²SCAN": 0.57, "PBEsol": 0.54, "RPBE": 0.61}}, "lowest_route_along_[1-21]": {"hops_in_a_repeat": 14, "repeat_A": {"[-101]": 8.85, "[1-21]": 2.19}, "highest_hop": 4, "migration_barrier_eV": {"r²SCAN": 0.57, "PBEsol": 0.54, "RPBE": 0.61}}}], "result": {"in the perfect crystal": {"carried_in_r²SCAN_by": "S in place of Cu, with one Cu vacancy", "activation_energy_eV": {"r²SCAN": 1.47, "PBEsol": 1.61, "RPBE": 1.28}}, "along [-101]": {"carried_in_r²SCAN_by": "S as an interstitial, or on a site beside an interstitial Cu atom", "activation_energy_eV": {"r²SCAN": 0.78, "PBEsol": 0.58, "RPBE": 1.0}}, "along [1-21]": {"carried_in_r²SCAN_by": "S as an interstitial, or on a site beside an interstitial Cu atom", "activation_energy_eV": {"r²SCAN": 0.78, "PBEsol": 0.58, "RPBE": 1.0}}, "easiest_top_over_the_lowest_state_in_the_perfect_crystal_eV": {"r²SCAN": -0.11, "PBEsol": -0.14, "RPBE": -0.1}, "easiest_direction_less_the_perfect_crystal_eV": {"r²SCAN": -0.7, "PBEsol": -1.03, "RPBE": -0.28}, "with_the_segregation_energy_counted": {"about": "That difference plus the segregation energy is the change in the activation energy of the flux of S, while it's dilute and in equilibrium with the perfect crystal. A strongly bound one soon fills its sites, and then gains less.", "easiest_direction_less_the_perfect_crystal_eV": {"r²SCAN": -1.59, "PBEsol": -1.76, "RPBE": -1.38}, "agreement": "The methods agree on the sign. In r²SCAN, PBEsol and RPBE that flux has a lower activation energy along the interface. They span 0.38 eV, or 22% of the largest."}, "log10_rates": {"about": "The common logarithm of (kT/h) exp(−E/kT), per second, with that activation energy as E. The prefactor is assumed, and entropies and correlation are left out, so it may be off by a few powers of ten.", "at_100_C": {"easiest direction": {"r²SCAN": 2.4, "PBEsol": 5.1, "RPBE": -0.6, "spread": 5.7}, "perfect crystal": {"r²SCAN": -7.0, "PBEsol": -8.9, "RPBE": -4.4, "spread": 4.5}}, "at_400_C": {"easiest direction": {"r²SCAN": 7.3, "PBEsol": 8.8, "RPBE": 5.7, "spread": 3.1}, "perfect crystal": {"r²SCAN": 2.1, "PBEsol": 1.1, "RPBE": 3.6, "spread": 2.5}}}}, "structures": {"of": "S as an interstitial, or on a site beside an interstitial Cu atom, at the interface, relaxed in r²SCAN", "cell_A": [[8.849, 2.1896, 0.0], [-6.3207, 6.5687, 0.0], [0.0, 0.0, 24.7168]], "interface_at_z_A": 12.36, "symbols": "N N N N N N N N N Al Al Al Al Al Al Al Al Al Cu Cu Cu Cu Cu Cu Cu Cu Cu Cu Cu Cu Cu N N N N N N N N N Al Al Al Al Al Al Al Al Al N N N N N N N N N Al Al Al Al Al Al Al Al Al N N N N N N N N N Al Al Al Al Al Al Al Al Al Cu Cu Cu Cu Cu Cu Cu Cu Cu Cu Cu Cu Cu Cu Cu Cu Cu Cu Cu Cu Cu Cu Cu Cu Cu Cu Cu Cu Cu Cu Cu Cu Cu Cu Cu Cu Cu Cu Cu Cu Cu Cu Cu Cu Cu Cu Cu Cu Cu Cu Cu Cu Cu Cu Cu Cu Cu Cu Cu Cu Cu Cu Cu Cu Cu Cu Cu Cu Cu Cu Cu Cu Cu Cu Cu S", "lowest_form_A": [[-2.94, 5.58, 20.79], [-0.85, 3.39, 20.79], [-0.0, 6.32, 20.79], [1.27, 1.2, 20.8], [2.1, 4.13, 20.8], [2.95, 7.04, 20.79], [4.22, 1.95, 20.8], [5.05, 4.87, 20.79], [7.16, 2.67, 20.79], [-3.35, 7.28, 21.42], [-1.26, 5.09, 21.43], [-0.41, 8.02, 21.44], [0.83, 2.9, 21.42], [1.68, 5.84, 21.44], [2.53, 8.74, 21.44], [3.79, 3.66, 21.42], [-4.21, 4.38, 21.43], [6.73, 4.37, 21.43], [5.06, 5.32, 23.73], [-5.07, 5.36, 23.77], [-0.0, 0.98, 23.82], [-1.25, 3.17, 23.73], [-2.55, 5.35, 23.73], [2.51, 0.97, 23.88], [1.28, 3.16, 23.88], [0.02, 5.35, 23.77], [-1.28, 7.52, 23.82], [3.79, 3.14, 23.88], [2.55, 5.34, 23.82], [1.26, 7.53, 23.75], [6.32, 3.14, 23.77], [-3.41, 7.3, 13.39], [-1.34, 5.1, 13.32], [-0.45, 7.98, 13.31], [0.82, 2.91, 13.34], [1.68, 5.85, 13.23], [8.8, 2.19, 13.29], [3.76, 3.64, 13.33], [-4.25, 4.39, 13.3], [6.68, 4.31, 13.32], [-3.0, 5.59, 13.92], [-0.9, 3.38, 13.81], [-0.03, 6.27, 13.84], [1.23, 1.22, 13.92], [2.08, 4.13, 13.88], [2.93, 7.06, 13.89], [4.19, 1.94, 13.91], [5.02, 4.87, 13.84], [7.12, 2.65, 13.91], [-2.98, 5.59, 15.82], [-0.87, 3.39, 15.76], [-0.02, 6.3, 15.77], [1.23, 1.2, 15.82], [2.08, 4.14, 15.79], [2.92, 7.05, 15.79], [4.2, 1.94, 15.81], [5.02, 4.87, 15.78], [7.14, 2.65, 15.81], [-3.4, 7.29, 16.4], [-1.28, 5.09, 16.36], [-0.44, 8.0, 16.39], [0.81, 2.92, 16.37], [1.66, 5.83, 16.39], [2.5, 8.75, 16.4], [3.77, 3.65, 16.38], [4.61, 6.56, 16.39], [6.71, 4.37, 16.36], [-3.38, 7.29, 18.3], [-1.27, 5.1, 18.28], [-0.44, 8.01, 18.29], [0.83, 2.91, 18.29], [1.67, 5.83, 18.29], [2.51, 8.75, 18.3], [3.78, 3.64, 18.29], [4.62, 6.56, 18.29], [6.72, 4.37, 18.28], [-2.96, 5.58, 18.87], [-0.86, 3.39, 18.87], [-0.01, 6.31, 18.89], [1.25, 1.21, 18.89], [2.09, 4.13, 18.89], [2.94, 7.05, 18.89], [4.2, 1.94, 18.89], [5.04, 4.86, 18.88], [7.15, 2.67, 18.88], [6.36, 4.61, 1.11], [-3.77, 4.61, 1.11], [-5.05, 6.79, 1.18], [0.02, 2.43, 1.16], [-1.24, 4.62, 1.11], [-2.5, 6.79, 1.16], [2.55, 2.42, 1.2], [1.29, 4.63, 1.17], [0.03, 6.8, 1.15], [5.1, 2.41, 1.18], [3.83, 4.62, 1.16], [2.55, 6.81, 1.15], [7.61, 2.41, 1.15], [-1.22, 1.69, 3.2], [-2.48, 3.88, 3.17], [-3.74, 6.07, 3.2], [1.31, 1.69, 3.22], [0.04, 3.88, 3.2], [-1.21, 6.07, 3.2], [3.85, 1.69, 3.22], [2.58, 3.89, 3.21], [1.32, 6.08, 3.21], [6.37, 1.69, 3.21], [5.11, 3.89, 3.2], [3.85, 6.08, 3.19], [2.57, 8.26, 3.21], [-2.46, 5.34, 5.25], [2.6, 0.96, 5.27], [1.34, 3.15, 5.25], [0.08, 5.34, 5.25], [-1.19, 7.52, 5.27], [3.87, 3.15, 5.27], [2.62, 5.34, 5.25], [1.34, 7.53, 5.26], [6.39, 3.15, 5.26], [5.14, 5.35, 5.25], [-4.98, 5.35, 5.26], [0.07, 0.96, 5.25], [-1.19, 3.15, 5.24], [-1.17, 4.63, 7.29], [-2.45, 6.81, 7.32], [2.63, 2.42, 7.32], [1.39, 4.63, 7.28], [0.1, 6.8, 7.32], [5.16, 2.4, 7.32], [3.91, 4.6, 7.3], [2.63, 6.79, 7.29], [7.7, 2.4, 7.32], [6.42, 4.61, 7.31], [-3.71, 4.61, 7.32], [-4.97, 6.8, 7.32], [0.11, 2.42, 7.28], [0.2, 3.95, 9.25], [-1.14, 6.18, 9.35], [3.92, 1.72, 9.43], [2.63, 3.87, 9.4], [1.36, 6.1, 9.38], [6.49, 1.73, 9.42], [5.16, 3.86, 9.36], [3.86, 5.99, 9.37], [2.7, 8.17, 9.4], [-1.08, 1.61, 9.32], [-2.5, 3.93, 9.34], [-3.66, 6.06, 9.42], [1.43, 1.63, 9.39], [1.23, 3.03, 11.42], [-1.91, 5.31, 11.45], [-1.02, 7.79, 11.45], [3.84, 3.31, 11.42], [2.41, 5.33, 11.43], [1.39, 7.49, 11.53], [-4.5, 4.91, 11.44], [0.29, 0.65, 11.44], [6.47, 3.6, 11.45], [2.81, 0.82, 11.46], [-1.08, 3.24, 10.88]], "top_of_the_easiest_route_A": [[-2.94, 5.58, 20.79], [-0.85, 3.39, 20.79], [-0.0, 6.32, 20.79], [1.27, 1.2, 20.8], [2.1, 4.13, 20.8], [2.95, 7.04, 20.79], [4.22, 1.95, 20.8], [5.05, 4.87, 20.79], [7.16, 2.67, 20.79], [-3.35, 7.28, 21.42], [-1.26, 5.09, 21.43], [-0.41, 8.02, 21.44], [0.83, 2.9, 21.42], [1.68, 5.84, 21.44], [2.53, 8.74, 21.44], [3.79, 3.66, 21.42], [-4.21, 4.38, 21.43], [6.73, 4.37, 21.43], [5.06, 5.32, 23.73], [-5.07, 5.36, 23.77], [-0.0, 0.98, 23.82], [-1.25, 3.17, 23.73], [-2.55, 5.35, 23.73], [2.51, 0.97, 23.88], [1.28, 3.16, 23.88], [0.02, 5.35, 23.77], [-1.28, 7.52, 23.82], [3.79, 3.14, 23.88], [2.55, 5.34, 23.82], [1.26, 7.53, 23.75], [6.32, 3.14, 23.77], [-3.35, 7.3, 13.31], [-1.16, 5.14, 13.42], [-0.41, 8.02, 13.3], [0.86, 2.92, 13.32], [1.7, 5.86, 13.27], [8.82, 2.21, 13.24], [3.8, 3.66, 13.34], [-4.19, 4.4, 13.3], [6.74, 4.39, 13.31], [-2.89, 5.6, 13.84], [-0.83, 3.4, 13.87], [0.04, 6.37, 13.99], [1.27, 1.21, 13.87], [2.11, 4.14, 13.9], [2.99, 7.09, 13.84], [4.22, 1.95, 13.9], [5.06, 4.88, 13.87], [7.15, 2.7, 13.87], [-2.93, 5.6, 15.78], [-0.83, 3.4, 15.79], [0.04, 6.35, 15.85], [1.27, 1.21, 15.78], [2.11, 4.15, 15.8], [2.96, 7.07, 15.76], [4.22, 1.95, 15.8], [5.06, 4.87, 15.79], [7.17, 2.68, 15.78], [-3.36, 7.29, 16.38], [-1.25, 5.11, 16.37], [-0.41, 8.05, 16.41], [0.85, 2.92, 16.38], [1.72, 5.85, 16.41], [2.53, 8.76, 16.38], [3.8, 3.66, 16.38], [4.65, 6.58, 16.36], [6.75, 4.38, 16.38], [-3.36, 7.3, 18.29], [-1.25, 5.1, 18.28], [-0.42, 8.03, 18.31], [0.85, 2.91, 18.29], [1.7, 5.84, 18.3], [2.53, 8.76, 18.29], [3.8, 3.65, 18.29], [4.64, 6.57, 18.28], [6.74, 4.38, 18.29], [-2.94, 5.59, 18.88], [-0.84, 3.4, 18.88], [0.01, 6.32, 18.88], [1.27, 1.21, 18.89], [2.11, 4.13, 18.89], [2.96, 7.06, 18.89], [4.22, 1.95, 18.89], [5.06, 4.87, 18.88], [7.17, 2.68, 18.89], [6.31, 4.59, 1.1], [-3.82, 4.59, 1.1], [-5.09, 6.78, 1.18], [-0.02, 2.41, 1.16], [-1.28, 4.6, 1.11], [-2.54, 6.77, 1.16], [2.52, 2.4, 1.21], [1.25, 4.61, 1.18], [-0.0, 6.78, 1.15], [5.06, 2.39, 1.17], [3.78, 4.6, 1.16], [2.5, 6.79, 1.15], [7.57, 2.4, 1.14], [-1.3, 1.66, 3.19], [-2.56, 3.85, 3.16], [-3.82, 6.03, 3.2], [1.23, 1.66, 3.22], [-0.03, 3.85, 3.2], [-1.28, 6.03, 3.2], [3.77, 1.65, 3.23], [2.5, 3.86, 3.22], [1.24, 6.04, 3.22], [6.29, 1.64, 3.2], [5.03, 3.85, 3.19], [3.76, 6.05, 3.19], [2.48, 8.23, 3.21], [-2.57, 5.3, 5.24], [2.48, 0.91, 5.28], [1.23, 3.11, 5.27], [-0.03, 5.29, 5.28], [-1.3, 7.46, 5.27], [3.76, 3.1, 5.26], [2.5, 5.3, 5.28], [1.21, 7.47, 5.27], [6.28, 3.08, 5.22], [5.02, 5.29, 5.21], [-5.12, 5.31, 5.24], [-0.05, 0.93, 5.26], [-1.3, 3.11, 5.23], [-1.32, 4.56, 7.3], [-2.59, 6.73, 7.34], [2.49, 2.37, 7.33], [1.22, 4.56, 7.36], [-0.07, 6.73, 7.36], [5.01, 2.33, 7.31], [3.76, 4.53, 7.3], [2.45, 6.74, 7.32], [7.54, 2.34, 7.3], [6.28, 4.49, 7.22], [-3.9, 4.56, 7.23], [-5.12, 6.75, 7.32], [-0.04, 2.38, 7.31], [-0.07, 3.81, 9.41], [-1.35, 6.08, 9.48], [3.76, 1.66, 9.41], [2.45, 3.82, 9.42], [1.16, 6.02, 9.46], [6.32, 1.66, 9.41], [5.01, 3.76, 9.35], [3.66, 5.95, 9.33], [2.51, 8.14, 9.43], [-1.25, 1.57, 9.32], [-2.74, 3.69, 9.12], [-3.88, 5.98, 9.36], [1.25, 1.6, 9.4], [1.21, 3.04, 11.42], [-0.04, 5.37, 11.64], [-1.15, 7.8, 11.47], [3.84, 3.38, 11.42], [2.46, 5.44, 11.44], [1.25, 7.58, 11.54], [-4.1, 4.44, 11.37], [0.06, 0.81, 11.41], [6.46, 4.21, 11.39], [2.66, 0.83, 11.4], [-1.83, 4.33, 10.92]]}, "run_times": ["search for forms and paths on the learned potential PET-MAD, 35 runs (107 to 161 atoms): 2 to 5,277 s each on 8 vCPUs (AMD EPYC, Intel Xeon).", "search for forms and paths on the learned potential PET-MAD, 3 runs (159 to 161 atoms): 3 to 9,306 s each on 16 vCPUs (AMD EPYC).", "force constants on the learned potential PET-MAD, from which DFT's optimiser starts, 35 runs (159 to 161 atoms): 48 to 290 s each on 8 vCPUs (AMD EPYC, Intel Xeon).", "r²SCAN relaxations of forms, paths and saddles in the DFT code, 49 runs (159 to 161 atoms): 10 to 192 s each on one H100.", "r²SCAN single point, with a search for lower electronic states, in the DFT code, 23 runs (107 to 161 atoms): 39 to 58 s each on one H100.", "PBEsol stresses of the perfect crystal, for its lattice, in the DFT code (1 atoms): 4 s on 16 vCPUs (AMD EPYC).", "PBEsol single point, with a search for lower electronic states, in the DFT code, 12 runs (107 to 161 atoms): 26 to 43 s each on one H100.", "RPBE stresses of the perfect crystal, for its lattice, in the DFT code (1 atoms): 5 s on 16 vCPUs (AMD EPYC).", "RPBE single point, with a search for lower electronic states, in the DFT code, 12 runs (107 to 161 atoms): 26 to 40 s each on one H100.", "r²SCAN relaxations of forms, paths and saddles in the DFT code, 5 runs (107 to 159 atoms): 167 to 9,463 s each on 8 vCPUs (AMD EPYC, Intel Xeon).", "r²SCAN single point, with a search for lower electronic states, in the DFT code (160 atoms): 44 s on one H200.", "PBEsol single point, with a search for lower electronic states, in the DFT code (160 atoms): 29 s on one H200.", "RPBE single point, with a search for lower electronic states, in the DFT code (160 atoms): 29 s on one H200."]}